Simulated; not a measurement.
{"material": "Fm-3m LaBi(100) on R-3m KLaTe₂(10-14)", "family": "metals on semiconductors and insulators", "design": {"substrate": "KLaTe2", "film": "LaBi", "fit": 1}, "method": "One abrupt interface between two stoichiometric slabs in vacuum, at 0 K, with the film strained to the substrate. Indices are on the axes of each space group's standard setting. Each crystal was relaxed beforehand in r²SCAN+rVV10 in VASP. The learned potential PET-MAD ranked its faces and endings, and with D3 chose the arrangement, and but for magnetic metals and some other magnets set the film's thinning and inner displacements and each slab's far face, which DFT holds as they are. r²SCAN+rVV10 in our DFT code (PAW, 480 eV, dipole correction) relaxed up to 6 Å on each side of the interface, and the same atoms of each slab alone, for up to three pairs of endings. The values are those of the pair with the highest work of separation less the cost of its two cuts, which is the potential's less what the bare slabs gain in DFT. Band edges are those of the unstrained bulk crystals in HSE06, plus any spin–orbit shift from r²SCAN in VASP, lined up by the atoms' potentials in each slab's middle, and followed to the interface along any field there.", "check_against_measurements": {"summary": "The barriers were compared with published measurements on 249 pairs, whatever face was measured and with a pair's two barriers related by its measured gap, and were 0.45 eV off for electrons and 0.53 for holes (root mean square), with the largest misses on wide gaps. Their differences between two substrates under one metal beat predicting none, though for electrons only narrowly without the gaps of over 5 eV, but those between two metals on one substrate didn't: they were 0.44 eV off against 0.38, though 70% of those measured at 0.2 eV or more had the right sign. The works were compared with those of 62 pairs, mostly from liquid drops on ceramics or glass and then raised by 28% (the median by which the solid metals' calculated surface energies exceed their liquids' measured surface tensions), and were 0.76 J/m² too high on average, most of all on nitrides, SiC and diamond, and their differences were worse than predicting none (1.04 against 0.54 J/m²). The dipole is unchecked. Where two metals' barriers were calculated to differ by 0.65 eV or more, the measured difference was typically a third of that, so a ranking of metals is the calculation's, and may not hold in real contacts. The 25 electron barriers that were calculated at 0.6 eV or less, with 1.5 eV or more for holes, were 0.5 eV too low on average. About a fifth of the library was added after this comparison: most of its magnets, ordered alloys and semimetals, every crystal of over 24 atoms, and those with Pr, Nd or a noble gas. Eleven electron barriers with those metals, seven of them Cr's, were then 0.77 eV off, or 0.43 without Cr on BN, which was 2.2 eV too low. Three more were stopped unfinished.", "properties": {"electron barrier": {"bar": "missed, with an error in a change of substrate of 0.63 eV, against a bar of 0.40 and 1.31 for predicting no change", "least_change_taken_as_resolved": "0.65 eV"}, "hole barrier": {"bar": "missed, with an error in a change of substrate of 0.80 eV, against a bar of 0.40 and 1.71 for predicting no change", "least_change_taken_as_resolved": "0.8 eV"}}, "failed": {"a barrier's change between two metals on one substrate": "an error of 0.44 eV, against a bar of 0.40 and 0.38 for predicting no change", "work of separation": "an error in a change of 1.04 J/m², against a bar of 0.45 and 0.54 for predicting no change"}}, "known_limit": "Against measurements of liquid metals on crystals with a gap, this method's works of separation did worse than predicting no change. They are those of ideal, clean faces, and can be many times the measured ones, above all on diamond, SiC and nitrides. Our DFT code often warns that a k-mesh, which is shifted off Γ, lacks the crystal's symmetry. For 107 bulk crystals with that warning, the HSE06 gaps were within 0.1 eV of VASP's. Its effect on the slabs is untested.", "warnings": ["Nothing tests how far the two crystals would react in time, or whether this interface could be grown. Other faces, endings or oxygen contents can give very different values."], "caution": "Some of these results are doubtful; see the notes after them.", "substrate": {"formula": "KLaTe2", "space_group": "R-3m", "lattice_lengths_A": [4.692, 4.692, 24.261], "face": "(10-14)", "cells_in_the_ending": 1, "outer_planes_before_relaxing": "KLaTe₂, KLaTe₂ at 3.5 Å", "on_the_relaxed_bare_face": "each element's outermost atom lies at a depth of 0.0 Å for Te, 0.1 Å for K and 0.4 Å for La", "hse06_gap_eV": 1.96, "r2scan_rvv10_gap_without_spin_orbit_coupling_eV": 1.93, "spin_orbit_coupling_included": true, "bare_ionisation_energy_eV": 4.82, "bare_electron_affinity_eV": 2.86}, "film": {"formula": "LaBi", "space_group": "Fm-3m", "lattice_lengths_A": [6.63, 6.63, 6.63], "face": "(100)", "cells_in_the_ending": 1, "outer_planes_before_relaxing": "LaBi, LaBi at 3.3 Å", "on_the_relaxed_bare_face": "each element's outermost atom lies at a depth of 0.0 Å for Bi and 0.2 Å for La", "note": "The lattice lengths are the unstrained crystal's, and the bare levels the strained film's.", "bare_work_function_eV": 3.83}, "fit": "2 cells of LaBi(100) on 1 of KLaTe₂(10-14), with [011] along [1-210], in 45.7 Å² and 40 atoms; the film is strained by +3.8% and +0.1% in the plane and −0.3% along its normal", "values": {"electron_barrier_eV": 0.59, "hole_barrier_eV": 1.37, "work_of_separation_J_per_m2": 0.97, "shortest_distance_across_A": 3.26, "interface_dipole_eV": 0.38}, "standard_errors": {"electron_barrier_eV": 0.1, "hole_barrier_eV": 0.1, "interface_dipole_eV": 0.1}, "definitions": {"electron_barrier_eV": "The substrate's conduction edge less the Fermi level.", "hole_barrier_eV": "The Fermi level less the substrate's valence edge.", "work_of_separation_J_per_m2": "The energy to part the interface into two relaxed slabs, with the film still strained.", "shortest_distance_across_A": "The shortest distance between an atom of the substrate and one of the film.", "interface_dipole_eV": "How far joining raises the film's levels against the substrate's, from where a common vacuum level puts them.", "standard_errors": "Rough allowances for tied endings, a field in a slab, charge in r²SCAN's bands or a semimetal's gap on the k-mesh. They aren't statistical, and leave out the method's own error."}, "search": ["the learned potential PET-MAD, with D3's dispersion, relaxed 32 placings, and has a work of separation of 0.95 J/m² for this one", "KLaTe₂ ends, before relaxing and in one cell of its face, in KLaTe₂, KLaTe₂ at 3.5 Å", "LaBi ends, before relaxing and in one cell of its face, in LaBi, LaBi at 3.3 Å"], "other_endings": [], "bonding": "shortest distance across 3.26 Å (La–Te, the film's atom first); contacts within 1.17 times their covalent radii and 0.7 Å of both atoms' shortest: La–Te 4.4 per nm² at 3.26–3.37 Å, Bi–La 2.2 per nm² at 3.27 Å, Bi–K 2.2 per nm² at 3.44 Å", "structure": {"cell_A": [[4.692, 0.0, 0.0], [0.0, 9.734, 0.0], [0.0, 0.0, 44.8]], "symbols": "Te K La Te Te K La Te Te K La Te Te K La Te Te K La Te Te K La Te La Bi La Bi La Bi La Bi La Bi La Bi La Bi La Bi", "substrate_atoms": 24, "positions_from_the_learned_potential_A": [[0.0, 1.09, 7.29], [2.35, 8.15, 7.44], [2.35, 3.17, 7.67], [4.69, 5.43, 7.6], [2.35, 3.32, 10.79], [4.69, 0.67, 10.81], [0.0, 5.57, 10.82], [2.34, 7.78, 10.96], [0.0, 5.58, 14.07], [2.35, 2.95, 14.2], [2.35, 7.82, 14.2], [4.69, 0.32, 14.34], [2.35, 7.85, 17.44], [4.69, 5.21, 17.58], [4.69, 0.34, 17.58], [2.35, 2.58, 17.71], [4.69, 0.39, 20.8], [2.34, 7.47, 20.91], [2.34, 2.61, 20.94], [4.68, 4.83, 21.08], [2.34, 2.67, 24.25], [4.68, 0.01, 24.18], [4.68, 4.95, 24.31], [2.33, 7.14, 24.37], [4.69, 9.73, 37.36], [2.34, 2.42, 37.51], [2.35, 2.42, 34.24], [4.68, 9.72, 34.17], [4.69, 9.73, 30.89], [2.34, 2.43, 30.9], [2.34, 2.39, 27.56], [4.68, 0.01, 27.66], [4.69, 4.86, 37.36], [2.34, 7.29, 37.51], [2.35, 7.29, 34.24], [4.68, 4.85, 34.17], [4.69, 4.86, 30.89], [2.34, 7.28, 30.91], [2.34, 7.36, 27.58], [4.68, 4.85, 27.6]], "relaxed_positions_A": [[0.0, 1.09, 7.29], [2.35, 8.15, 7.44], [2.35, 3.17, 7.67], [4.69, 5.43, 7.6], [2.35, 3.32, 10.79], [4.69, 0.67, 10.81], [0.0, 5.57, 10.82], [2.34, 7.78, 10.96], [0.0, 5.58, 14.07], [2.35, 2.95, 14.2], [2.35, 7.82, 14.2], [4.69, 0.32, 14.34], [2.35, 7.85, 17.44], [4.69, 5.21, 17.58], [4.69, 0.34, 17.58], [2.35, 2.58, 17.71], [4.69, 0.38, 20.8], [2.34, 7.46, 20.92], [2.34, 2.61, 20.96], [4.69, 4.82, 21.08], [2.34, 2.64, 24.25], [4.69, -0.01, 24.2], [4.69, 4.93, 24.34], [2.34, 7.12, 24.38], [4.69, 9.74, 37.38], [2.34, 2.43, 37.53], [2.34, 2.43, 34.26], [4.68, 9.73, 34.18], [4.69, 9.73, 30.91], [2.34, 2.44, 30.92], [2.34, 2.39, 27.61], [4.69, 0.01, 27.64], [4.69, 4.87, 37.38], [2.34, 7.3, 37.53], [2.34, 7.3, 34.26], [4.68, 4.86, 34.18], [4.69, 4.86, 30.9], [2.34, 7.29, 30.94], [2.34, 7.34, 27.63], [4.69, 4.85, 27.6]], "largest_force_eV_per_A": 0.005}, "notes_on_the_results": {"warnings": ["LaBi has few states at its Fermi level, which its faces, strain or doping can therefore move, and it's calculated without spin–orbit coupling. On this k-mesh its slab shows a gap of 0.19 eV, within which that level is unsure, and the standard errors allow half of it."]}, "run_times": ["structure search with the learned potential PET-MAD and D3 (40 atoms): 71 s on 16 vCPUs (AMD EPYC).", "r²SCAN+rVV10 potentials and edges of a bulk crystal in our DFT code (4 atoms): 5 s on 16 vCPUs (AMD EPYC).", "HSE06 band edges of a bulk crystal in our DFT code (4 atoms): 9 s on 16 vCPUs (AMD EPYC).", "r²SCAN+rVV10 relaxation of a slab in our DFT code, 3 runs (16 to 40 atoms): 39 to 127 s each on 16 vCPUs (AMD EPYC).", "r²SCAN+rVV10 single point of a slab in our DFT code, 3 runs (16 to 40 atoms): 119 to 142 s each on 16 vCPUs (AMD EPYC, Intel Xeon)."]}